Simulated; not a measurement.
{"material": "P6₃/mmc Ti₂InN(0001) on Pmn2₁ Cu₃PSe₄(110)", "family": "metals on semiconductors and insulators", "design": {"substrate": "Cu3PSe4", "film": "Ti2InN", "fit": 1}, "method": "One abrupt interface between two stoichiometric slabs in vacuum, at 0 K, with the film strained to the substrate. Indices are on the axes of each space group's standard setting. Each crystal was relaxed beforehand in r²SCAN+rVV10 in VASP. The learned potential PET-MAD ranked its faces and endings, and with D3 chose the arrangement, and but for magnetic metals and some other magnets set the film's thinning and inner displacements and each slab's far face, which DFT holds as they are. r²SCAN+rVV10 in our DFT code (PAW, 480 eV, dipole correction) relaxed up to 6 Å on each side of the interface, and the same atoms of each slab alone, for up to three pairs of endings. The values are those of the pair with the highest work of separation less the cost of its two cuts, which is the potential's less what the bare slabs gain in DFT. Band edges are those of the unstrained bulk crystals in HSE06, plus any spin–orbit shift from r²SCAN in VASP, lined up by the atoms' potentials in each slab's middle, and followed to the interface along any field there.", "check_against_measurements": {"summary": "The barriers were compared with published measurements on 249 pairs, whatever face was measured and with a pair's two barriers related by its measured gap, and were 0.45 eV off for electrons and 0.53 for holes (root mean square), with the largest misses on wide gaps. Their differences between two substrates under one metal beat predicting none, though for electrons only narrowly without the gaps of over 5 eV, but those between two metals on one substrate didn't: they were 0.44 eV off against 0.38, though 70% of those measured at 0.2 eV or more had the right sign. The works were compared with those of 62 pairs, mostly from liquid drops on ceramics or glass and then raised by 28% (the median by which the solid metals' calculated surface energies exceed their liquids' measured surface tensions), and were 0.76 J/m² too high on average, most of all on nitrides, SiC and diamond, and their differences were worse than predicting none (1.04 against 0.54 J/m²). The dipole is unchecked. Where two metals' barriers were calculated to differ by 0.65 eV or more, the measured difference was typically a third of that, so a ranking of metals is the calculation's, and may not hold in real contacts. The 25 electron barriers that were calculated at 0.6 eV or less, with 1.5 eV or more for holes, were 0.5 eV too low on average. About a fifth of the library was added after this comparison: most of its magnets, ordered alloys and semimetals, every crystal of over 24 atoms, and those with Pr, Nd or a noble gas. Eleven electron barriers with those metals, seven of them Cr's, were then 0.77 eV off, or 0.43 without Cr on BN, which was 2.2 eV too low. Three more were stopped unfinished.", "properties": {"electron barrier": {"bar": "missed, with an error in a change of substrate of 0.63 eV, against a bar of 0.40 and 1.31 for predicting no change", "least_change_taken_as_resolved": "0.65 eV"}, "hole barrier": {"bar": "missed, with an error in a change of substrate of 0.80 eV, against a bar of 0.40 and 1.71 for predicting no change", "least_change_taken_as_resolved": "0.8 eV"}}, "failed": {"a barrier's change between two metals on one substrate": "an error of 0.44 eV, against a bar of 0.40 and 0.38 for predicting no change", "work of separation": "an error in a change of 1.04 J/m², against a bar of 0.45 and 0.54 for predicting no change"}}, "known_limit": "Against measurements of liquid metals on crystals with a gap, this method's works of separation did worse than predicting no change. They are those of ideal, clean faces, and can be many times the measured ones, above all on diamond, SiC and nitrides.", "warnings": ["Nothing tests how far the two crystals would react in time, or whether this interface could be grown. Other faces, endings or oxygen contents can give very different values."], "caution": "Some of these results are doubtful; see the notes after them.", "substrate": {"formula": "Cu3PSe4", "space_group": "Pmn2_1", "lattice_lengths_A": [7.638, 6.639, 6.357], "face": "(110)", "cells_in_the_ending": 1, "outer_planes_before_relaxing": "CuSe, CuSe at 0.4 Å, CuSe at 1.2 Å, PSe at 1.7 Å", "on_the_relaxed_bare_face": "each element's outermost atom lies at a depth of 0.0 Å for Se, 0.8 Å for Cu and 1.6 Å for P", "hse06_gap_eV": 1.07, "r2scan_rvv10_gap_without_spin_orbit_coupling_eV": 0.37, "spin_orbit_coupling_included": true, "bare_ionisation_energy_eV": 5.17, "bare_electron_affinity_eV": 4.09}, "film": {"formula": "Ti2InN", "space_group": "P6_3/mmc", "lattice_lengths_A": [3.065, 3.065, 13.999], "face": "(0001)", "cells_in_the_ending": 1, "outer_planes_before_relaxing": "Ti, N at 1.1 Å, Ti at 2.2 Å", "on_the_relaxed_bare_face": "each element's outermost atom lies at a depth of 0.0 Å for Ti, 1.1 Å for N and 4.6 Å for In", "note": "The lattice lengths are the unstrained crystal's, and the bare levels the strained film's.", "bare_work_function_eV": 4.86}, "fit": "8 cells of Ti₂InN(0001) on 1 of Cu₃PSe₄(110), with [11-20] along [001], in 64.3 Å² and 144 atoms; the film is strained by +3.7% and −4.7% in the plane and +0.5% along its normal", "values": {"electron_barrier_eV": 0.8, "hole_barrier_eV": 0.27, "work_of_separation_J_per_m2": 3.85, "shortest_distance_across_A": 2.4, "interface_dipole_eV": -0.04}, "standard_errors": {"electron_barrier_eV": 0.2, "hole_barrier_eV": 0.2, "interface_dipole_eV": 0.2}, "definitions": {"electron_barrier_eV": "The substrate's conduction edge less the Fermi level.", "hole_barrier_eV": "The Fermi level less the substrate's valence edge.", "work_of_separation_J_per_m2": "The energy to part the interface into two relaxed slabs, with the film still strained.", "shortest_distance_across_A": "The shortest distance between an atom of the substrate and one of the film.", "interface_dipole_eV": "How far joining raises the film's levels against the substrate's, from where a common vacuum level puts them.", "standard_errors": "Rough allowances for tied endings, a field in a slab, charge in r²SCAN's bands or a semimetal's gap on the k-mesh. They aren't statistical, and leave out the method's own error."}, "search": ["the learned potential PET-MAD, with D3's dispersion, relaxed 32 placings of 2 pairs of endings, and has a work of separation of 4.20 J/m² for this one", "Cu₃PSe₄ ends, before relaxing and in one cell of its face, in CuSe, CuSe at 0.4 Å, CuSe at 1.2 Å, PSe at 1.7 Å", "Ti₂InN ends, before relaxing and in one cell of its face, in Ti, N at 1.1 Å, Ti at 2.2 Å"], "other_endings": [], "bonding": "shortest distance across 2.40 Å (Ti–P, the film's atom first); contacts within 1.17 times their covalent radii and 0.7 Å of both atoms' shortest: Ti–P 4.7 per nm² at 2.40–2.59 Å, Ti–Se 18.7 per nm² at 2.45–2.74 Å, Ti–Cu 14.0 per nm² at 2.62–2.89 Å", "structure": {"cell_A": [[6.357, 0.0, 0.0], [0.0, 10.12, 0.0], [0.0, 0.0, 50.4]], "symbols": "Cu Se Se Cu Cu Se P Se Se P Se Cu Cu Se Se Cu Cu Se Se Cu Cu Se P Se Se P Se Cu Cu Se Se Cu Cu Se Se Cu Cu Se P Se Se P Se Cu Cu Se Se Cu Cu Se Se Cu Cu Se P Se Se P Se Cu Cu Se Se Cu Cu Se Se Cu Cu Se P Se Se P Se Cu Cu Se Se Cu In Ti N Ti In Ti N Ti In Ti N Ti In Ti N Ti In Ti N Ti In Ti N Ti In Ti N Ti In Ti N Ti In Ti N Ti In Ti N Ti In Ti N Ti In Ti N Ti In Ti N Ti In Ti N Ti In Ti N Ti In Ti N Ti", "substrate_atoms": 80, "positions_from_the_learned_potential_A": [[0.3, 2.48, 7.43], [2.45, 2.02, 6.59], [5.59, 4.55, 7.09], [3.43, 3.85, 7.65], [0.41, 8.81, 8.74], [2.48, 8.78, 7.71], [3.22, 0.7, 8.22], [5.5, 0.53, 7.99], [2.25, 5.24, 9.07], [6.35, 5.1, 9.11], [5.47, 7.13, 9.61], [3.09, 7.41, 9.5], [0.09, 1.41, 10.02], [2.48, 1.42, 10.26], [5.63, 3.62, 10.65], [3.23, 3.7, 10.63], [0.02, 8.0, 11.66], [2.4, 7.93, 11.68], [5.63, 0.13, 12.0], [3.27, 0.0, 12.02], [0.09, 4.43, 12.74], [2.46, 4.43, 12.88], [3.2, 6.55, 13.27], [5.47, 6.52, 13.3], [2.29, 0.85, 14.01], [0.02, 0.82, 14.04], [5.63, 2.94, 14.44], [3.27, 2.94, 14.57], [0.09, 7.36, 15.29], [2.46, 7.23, 15.31], [5.58, 9.56, 15.63], [3.18, 9.52, 15.68], [0.0, 3.61, 16.65], [2.4, 3.57, 16.69], [5.63, 5.9, 17.01], [3.27, 5.77, 17.03], [0.09, 0.07, 17.75], [2.46, 0.08, 17.89], [3.2, 2.19, 18.28], [5.47, 2.16, 18.32], [2.29, 6.61, 19.02], [0.02, 6.58, 19.05], [5.63, 8.7, 19.45], [3.27, 8.7, 19.58], [0.09, 3.01, 20.3], [2.46, 2.88, 20.32], [5.58, 5.2, 20.64], [3.18, 5.16, 20.69], [0.0, 9.38, 21.66], [2.4, 9.34, 21.7], [5.63, 1.54, 22.02], [3.27, 1.41, 22.04], [0.09, 5.84, 22.76], [2.46, 5.84, 22.9], [3.2, 7.96, 23.29], [5.47, 7.93, 23.33], [2.29, 2.26, 24.03], [0.02, 2.23, 24.06], [5.63, 4.34, 24.46], [3.27, 4.35, 24.59], [0.09, 8.77, 25.32], [2.46, 8.64, 25.33], [5.68, 0.87, 25.7], [3.36, 0.7, 25.41], [6.31, 5.88, 27.34], [2.27, 5.25, 26.65], [5.69, 8.12, 27.64], [3.8, 7.05, 26.87], [0.29, 1.75, 28.09], [2.54, 1.48, 27.46], [3.02, 3.58, 28.05], [5.33, 3.76, 27.82], [2.36, 8.71, 30.27], [0.73, 1.54, 30.31], [4.06, 1.35, 30.32], [2.18, 3.56, 30.14], [5.75, 3.57, 30.16], [0.79, 5.82, 30.34], [3.99, 5.8, 30.38], [5.62, 8.53, 30.04], [5.58, 8.75, 43.81], [0.8, 7.91, 41.34], [5.57, 7.08, 40.23], [5.57, 8.78, 39.12], [0.8, 7.95, 36.76], [5.56, 8.78, 34.34], [5.56, 7.08, 33.27], [0.81, 7.89, 32.07], [3.99, 1.16, 43.81], [5.57, 0.32, 41.34], [3.98, 9.61, 40.23], [3.98, 1.19, 39.12], [5.57, 0.36, 36.76], [3.98, 1.14, 34.38], [3.97, 9.61, 33.2], [5.6, 0.37, 32.08], [2.4, 8.75, 43.81], [3.98, 7.91, 41.34], [2.39, 7.08, 40.23], [2.39, 8.78, 39.12], [3.98, 7.95, 36.76], [2.39, 8.79, 34.34], [2.39, 7.09, 33.25], [3.97, 7.9, 32.07], [0.81, 1.16, 43.81], [2.39, 0.32, 41.34], [0.8, 9.61, 40.23], [0.8, 1.19, 39.12], [2.39, 0.36, 36.76], [0.81, 1.15, 34.39], [0.81, 9.6, 33.2], [2.37, 0.39, 32.05], [5.58, 3.7, 43.81], [0.8, 2.85, 41.34], [5.57, 2.02, 40.23], [5.57, 3.72, 39.12], [0.8, 2.89, 36.76], [5.57, 3.7, 34.45], [5.56, 2.01, 33.32], [0.8, 2.88, 32.28], [3.99, 6.22, 43.81], [5.57, 5.38, 41.34], [3.98, 4.55, 40.23], [3.98, 6.25, 39.12], [5.57, 5.42, 36.76], [3.97, 6.29, 34.41], [3.98, 4.57, 33.39], [5.57, 5.37, 32.23], [2.4, 3.7, 43.81], [3.98, 2.85, 41.34], [2.39, 2.02, 40.23], [2.39, 3.72, 39.12], [3.98, 2.89, 36.76], [2.4, 3.71, 34.45], [2.4, 2.02, 33.32], [3.98, 2.89, 32.24], [0.81, 6.22, 43.81], [2.39, 5.38, 41.34], [0.8, 4.55, 40.23], [0.8, 6.25, 39.12], [2.39, 5.42, 36.76], [0.8, 6.29, 34.41], [0.8, 4.57, 33.4], [2.38, 5.35, 32.24]], "relaxed_positions_A": [[0.3, 2.48, 7.43], [2.45, 2.02, 6.59], [5.59, 4.55, 7.09], [3.43, 3.85, 7.65], [0.41, 8.81, 8.74], [2.48, 8.78, 7.71], [3.22, 0.7, 8.22], [5.5, 0.53, 7.99], [2.25, 5.24, 9.07], [6.35, 5.1, 9.11], [5.47, 7.13, 9.61], [3.09, 7.41, 9.5], [0.09, 1.41, 10.02], [2.48, 1.42, 10.26], [5.63, 3.62, 10.65], [3.23, 3.7, 10.63], [0.02, 8.0, 11.66], [2.4, 7.93, 11.68], [5.63, 0.13, 12.0], [3.27, 0.0, 12.02], [0.09, 4.43, 12.74], [2.46, 4.43, 12.88], [3.2, 6.55, 13.27], [5.47, 6.52, 13.3], [2.29, 0.85, 14.01], [0.02, 0.82, 14.04], [5.63, 2.94, 14.44], [3.27, 2.94, 14.57], [0.09, 7.36, 15.29], [2.46, 7.23, 15.31], [5.58, 9.56, 15.63], [3.18, 9.52, 15.68], [0.0, 3.61, 16.65], [2.4, 3.57, 16.69], [5.63, 5.9, 17.01], [3.27, 5.77, 17.03], [0.09, 0.07, 17.75], [2.46, 0.08, 17.89], [3.2, 2.19, 18.28], [5.47, 2.16, 18.32], [2.29, 6.61, 19.02], [0.02, 6.58, 19.05], [5.63, 8.7, 19.45], [3.27, 8.7, 19.58], [0.09, 3.01, 20.3], [2.46, 2.88, 20.32], [5.58, 5.2, 20.64], [3.18, 5.16, 20.69], [0.0, 9.38, 21.66], [2.4, 9.34, 21.7], [5.63, 1.54, 22.02], [3.27, 1.41, 22.04], [0.09, 5.84, 22.76], [2.46, 5.84, 22.9], [3.2, 7.96, 23.29], [5.47, 7.93, 23.33], [2.29, 2.26, 24.03], [0.02, 2.23, 24.06], [5.63, 4.34, 24.46], [3.27, 4.35, 24.59], [0.09, 8.77, 25.32], [2.46, 8.64, 25.33], [5.69, 0.86, 25.72], [3.38, 0.7, 25.41], [6.43, 5.92, 27.45], [2.3, 5.25, 26.66], [5.66, 8.11, 27.62], [3.74, 7.09, 26.86], [0.32, 1.84, 28.16], [2.54, 1.53, 27.45], [3.05, 3.6, 28.09], [5.35, 3.8, 27.82], [2.36, 8.68, 30.28], [0.71, 1.44, 30.39], [4.03, 1.32, 30.36], [2.19, 3.53, 30.19], [5.86, 3.51, 30.14], [0.81, 5.79, 30.36], [4.0, 5.82, 30.42], [5.61, 8.65, 30.03], [5.58, 8.79, 43.88], [0.81, 7.95, 41.41], [5.57, 7.12, 40.3], [5.57, 8.82, 39.19], [0.8, 7.99, 36.83], [5.57, 8.78, 34.39], [5.57, 7.08, 33.3], [0.8, 7.9, 32.11], [4.0, 1.2, 43.88], [5.57, 0.36, 41.41], [3.98, 9.65, 40.3], [3.98, 1.23, 39.19], [5.57, 0.4, 36.83], [3.98, 1.15, 34.44], [3.97, 9.61, 33.25], [5.59, 0.36, 32.12], [2.41, 8.79, 43.88], [3.99, 7.95, 41.41], [2.39, 7.12, 40.3], [2.39, 8.82, 39.19], [3.98, 7.99, 36.83], [2.39, 8.79, 34.39], [2.39, 7.09, 33.28], [3.97, 7.91, 32.1], [0.82, 1.2, 43.88], [2.4, 0.36, 41.41], [0.81, 9.65, 40.3], [0.8, 1.23, 39.19], [2.39, 0.4, 36.83], [0.81, 1.14, 34.45], [0.81, 9.61, 33.26], [2.37, 0.36, 32.07], [5.58, 3.73, 43.88], [0.81, 2.89, 41.41], [5.57, 2.06, 40.3], [5.57, 3.76, 39.19], [0.8, 2.93, 36.83], [5.57, 3.71, 34.48], [5.56, 2.01, 33.35], [0.82, 2.86, 32.32], [4.0, 6.26, 43.88], [5.57, 5.42, 41.41], [3.98, 4.59, 40.3], [3.98, 6.29, 39.19], [5.57, 5.46, 36.83], [3.98, 6.28, 34.45], [3.99, 4.56, 33.42], [5.58, 5.37, 32.24], [2.41, 3.73, 43.88], [3.99, 2.89, 41.41], [2.39, 2.06, 40.3], [2.39, 3.76, 39.19], [3.98, 2.93, 36.83], [2.4, 3.71, 34.49], [2.41, 2.01, 33.35], [3.98, 2.89, 32.26], [0.82, 6.26, 43.88], [2.4, 5.42, 41.41], [0.81, 4.59, 40.3], [0.8, 6.29, 39.19], [2.39, 5.46, 36.83], [0.81, 6.28, 34.46], [0.81, 4.55, 33.43], [2.4, 5.35, 32.26]], "largest_force_eV_per_A": 0.03}, "notes_on_the_results": {"warnings": ["The Fermi level has reached r²SCAN's own valence band, whose carriers hold it back, so the barriers are less sure. The edges are read just behind the relaxed atoms.", "The joined cell has rearranged, moving an atom of Cu in Cu₃PSe₄ by 4.5 Å, and another search could end elsewhere.", "The crystals have begun to react or mix, and the values include that. These atoms have lost at least half of their shortest bonds to their own crystal, and are bonded to the other: 2 Se of Cu₃PSe₄ (from Cu to Ti), 1 P of Cu₃PSe₄ (from Se to Ti) and 1 Cu of Cu₃PSe₄ (from Se to Ti)."]}, "run_times": ["structure search with the learned potential PET-MAD and D3 (144 atoms): 279 s on 16 vCPUs (AMD EPYC).", "r²SCAN+rVV10 potentials and edges of a bulk crystal in our DFT code (16 atoms): 9 s on 16 vCPUs (AMD EPYC).", "HSE06 band edges of a bulk crystal in our DFT code (16 atoms): 11 s on 16 vCPUs (AMD EPYC).", "r²SCAN+rVV10 relaxation of a slab in our DFT code, 3 runs (64 to 144 atoms): 83 to 840 s each on 16 vCPUs (Intel Xeon).", "r²SCAN+rVV10 single point of a slab in our DFT code (144 atoms): 363 s on 60 vCPUs (Intel Xeon).", "r²SCAN+rVV10 single point of a slab in our DFT code, 2 runs (64 to 80 atoms): 105 to 363 s each on 16 vCPUs (Intel Xeon)."]}